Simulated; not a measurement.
{"series": "Pairs of a vacancy of N with a defect on a site of Si in β-Si3N4, at the charge -3", "what_changes": "the partner", "about": "These values are gathered from the members' own records, and the series may have further members that aren't given here. A pair of members is compared in the methods that have both. The methods disagree on it if two put it in opposite orders, each by more than any stated margin, and it's otherwise too close to tell if one is within that margin. Signs are counted likewise. A percentage is null where the mean size is within the margin. Agreement between methods doesn't show that they're right.", "quantities": [{"quantity": "the relaxation volume with the Fermi level tied to the valence band's edge, in Å³", "methods_and_checks": ["Plane-wave PAW DFT, from supercells' stresses, with each method on its own lattice. Against measurements, and as a share of their mean size, HSE06 missed the volumes of 12 dopants in Si, Ge, GaAs and diamond by 20% on average, the pressure shifts of 16 levels in Si, Ge, GaAs and InP by 19%, and the traceless dipoles of 6 defects in Si and diamond by 26%, with every clear sign right. Most of those levels' shifts are largely the band's own. No other host was checked, and so no oxide or nitride."], "members": [{"member": "P on a site of Si", "HSE06": 8.9, "DD-r²SCAN": 9.0, "r²SCAN": 9.1}, {"member": "a vacancy of Si", "HSE06": -1.3, "DD-r²SCAN": -1.2, "r²SCAN": -1.0}], "agreement": {"margin": 0.7, "all methods": {"on_each_member's_sign": {"agree": 2, "disagree": 0}, "on_each_pair's_order": {"agree": 1, "disagree": 0}}, "DD-r²SCAN against HSE06": {"on_each_member's_sign": {"agree": 2, "disagree": 0}, "on_each_pair's_order": {"agree": 1, "disagree": 0}, "mean_difference": 0.1, "mean_absolute_difference_as_percent_of_the_mean_size": 2.0, "mean_absolute_difference_in_changes_between_members_as_percent_of_their_mean_size": 0.0}, "r²SCAN against HSE06": {"on_each_member's_sign": {"agree": 2, "disagree": 0}, "on_each_pair's_order": {"agree": 1, "disagree": 0}, "mean_difference": 0.25, "mean_absolute_difference_as_percent_of_the_mean_size": 4.9, "mean_absolute_difference_in_changes_between_members_as_percent_of_their_mean_size": 1.0}}}]}